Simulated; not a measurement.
{"formula": "Ag9GaS6", "space_group": "P1", "property": "surface energy and band edges", "of": {"face": "(0 1 0)", "terminations": ["Ag, with Ag at 0.92 Å and S at 1.05 Å beneath it as cut", "Ag, with Ag at 0.33 Å and Ag at 0.42 Å beneath it as cut"]}, "method": {"name": "r²SCAN on a slab", "program": "dft"}, "notes": ["The cut breaks 11.9 Ag–S (2.48 to 2.70 Å) bonds per nm², besides 13.9 Ag–Ag (2.91 to 3.15 Å) contacts, for the two new faces together.", "The slab's two sides differ, so its energy and stress are their means, and any pair of numbers is in the order of the terminations.", "The slab is bare and stoichiometric. A learned potential (PET-OMat) chose its cut.", "The remaining notes are on the crystal's structure and ground state.", "r²SCAN puts Cu's and Ag's filled d levels too high, so such a compound's gap is typically 0.6 to 1.1 eV too narrow, and can close."], "caution": "Some of these results are doubtful; see the notes after them.", "values": {"mean_surface_energy_J_per_m2": null, "ionisation_energy_eV": null, "electron_affinity_eV": null}, "structure": {"cell": {"a": 7.569, "b": 7.614, "c": 7.651, "alpha": 89.96, "beta": 60.43, "gamma": 60.32}, "sites": [["Ag", "1a", 0, 0, 0], ["Ag", "1a", 0.0283, 0.1967, 0.6112], ["Ag", "1a", 0.2842, 0.7417, 0.5503], ["Ag", "1a", 0.3285, 0.9634, 0.1316], ["Ag", "1a", 0.4809, 0.5061, 0.0033], ["Ag", "1a", 0.5205, 0.9855, 0.5415], ["Ag", "1a", 0.6091, 0.344, 0.5738], ["Ag", "1a", 0.6783, 0.0521, 0.8531], ["Ag", "1a", 0.9305, 0.6208, 0.5372], ["Ga", "1a", 0.9487, 0.5071, 0.0472], ["S", "1a", 0.1801, 0.3894, 0.6857], ["S", "1a", 0.2066, 0.3651, 0.154], ["S", "1a", 0.4657, 0.7339, 0.7658], ["S", "1a", 0.6931, 0.3978, 0.1918], ["S", "1a", 0.7125, 0.8688, 0.1458], ["S", "1a", 0.9751, 0.9537, 0.4579]], "relaxed_in": "r²SCAN", "starting_structure": "a guess, made by putting other elements into another crystal's structure, and relaxing or resizing it with learned potentials", "slab": {"atoms": 48, "thickness_A": 18.8, "surface_cell": {"a": 7.57, "b": 7.65, "gamma": 119.6}}}, "ground_state": {"method": "r²SCAN", "program": "dft", "energy_above_hull_meV_per_atom": 0, "magnetic_order": "none"}, "notes_on_the_results": {"notes": ["As cut, the slab seems to have an electric field inside, from a polar cut or from charge that passes between its sides, and it wasn't relaxed. Another termination of this face needn't have one. Such a field tilts a slab's levels, and makes its energy depend on its thickness. So its figures are unreliable, and none is given as a value."], "on_the_method": {"known_error": "None applies, since it gives no value."}}, "run_times": {"this_property": ["The learned potential PET-OMat, first guess at the structure, which DFT may not use (16 atoms): 9 s on 4 vCPUs (AMD EPYC).", "The learned potential PET-OMat, screening and relaxations of candidate slabs, 6 runs (at most 128 atoms): from 2.2 min (1 face) to 7.0 min (12 faces) on 16 vCPUs, summing to 23 min.", "r²SCAN single point, 39 runs: from 10 s (16 atoms, 96 k-points) to 11 min (96 atoms, 40 k-points, cell with vacuum) on 16 vCPUs, summing to 1.8 h.", "r²SCAN relaxation in a fixed cell (64 atoms, 6 k-points, cell with vacuum, 7 steps): 75 s on 16 vCPUs (AMD EPYC).", "r²SCAN single point with band energies, 2 runs (16 atoms, bands at 1 k-point): 8 s (60 k-points) and 21 s (4×4×4 k-mesh) on 16 vCPUs.", "HSE06 single point with band energies (16 atoms, 60 k-points, bands at 1 k-point): 43 s on 32 vCPUs (Intel Xeon).", "HSE06 single point (16 atoms, 60 k-points): 2.8 min on 32 vCPUs (AMD EPYC).", "Together these used 38 vCPU-hours.", "These runs were for 10 cuts of its faces together."]}}